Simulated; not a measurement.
{"formula": "Bi2(CO3)3", "space_group": "I2_13", "property": "Bader charges", "method": {"name": "r²SCAN, with Bader's analysis of the density", "program": "our DFT code", "known_error": "In our tests on over 100 crystals, our DFT code's and VASP's mean charges of an element differed by 0.01 e in the median, and by about 0.3 e at most, in perchlorates, where our DFT code's match a calculation with all the electrons."}, "notes": ["A Bader charge is not an oxidation state: in a salt it's usually smaller, and in an alloy it also counts how the atoms share the space.", "Our own script averages the atoms' charges, and gives any maximum of the density on a bond between two like atoms of a non-metal or metalloid to those atoms.", "The values leave out spin–orbit coupling.", "The remaining notes are on the crystal's structure and ground state.", "With spin–orbit coupling a gap in r²SCAN is usually too narrow, so it needn't be nearer the real one than the gap without."], "values": {"mean_charges_e": {"Bi": 2.16, "C": 2.37, "O": -1.27}, "mean_basin_volumes_Å3": {"Bi": 17.3, "C": 3.4, "O": 15.4}}, "structure": {"cell": {"a": 9.42}, "sites": [["Bi", "8a", 0.0311, 0.0311, 0.0311], ["C", "12b", 0.3332, 0, 0.25], ["O", "12b", 0.4684, 0, 0.25], ["O", "24c", 0.0006, 0.1307, 0.2668]], "relaxed_in": "r²SCAN", "starting_structure": "a guess, made by putting other elements into another crystal's structure, and relaxing or resizing it with learned potentials"}, "ground_state": {"method": "r²SCAN", "program": "our DFT code", "energy_above_hull_meV_per_atom": 0, "magnetic_order": "none"}, "notes_on_the_results": {"notes": ["The basins leave out 12% of the cell, where the density is under 0.001 electrons per bohr³.", "The remaining notes are on the crystal's structure and ground state.", "Without spin–orbit coupling, a wide gap in r²SCAN of an oxide of Bi is typically within about 10% of the measured edge of absorption."]}, "run_times": {"this_property": ["Our DFT code, r²SCAN single point with Bader charges (28 atoms, 5×5×5 k-mesh): 41 s on 4 vCPUs (AMD EPYC)."]}}